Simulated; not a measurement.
{"property": "how strain changes a point defect's energies", "host": "silicon", "formula": "Si", "defect": "Au on a site of Si paired with an interstitial Li", "symbol": "Au_Si–Li_i", "method": "Plane-wave PAW DFT, in a supercell of 256 sites with one k-point away from Γ, Gaussian smearing of 0.01 eV and no symmetry, at 0 K and without vibrations, dispersion or spin–orbit coupling. Each charge starts from its own lowest site, structure and spin, which a search of many sites, rebonded shapes and random moves had found in r²SCAN and HSE06, without strain and with an older build. Other low shapes or spins were tried again here, and any that came lower was taken. HSE06 relaxed the atoms to 0.005 eV/Å without strain, and to 0.01 at each strain of the series. DD-r²SCAN and r²SCAN each moved the atoms again, without strain. Each method has its own lattice and elastic constants, and its cutoff's middle is 390 eV in HSE06, 450 eV in DD-r²SCAN and 450 eV in r²SCAN. DD-r²SCAN is a dielectric-dependent global hybrid on r²SCAN, whose 8.5% of exact exchange is the inverse of r²SCAN's optical permittivity. G₀W₀ gives only the slope of the host's gap, on r²SCAN's orbitals and lattice and among 6×6×6 k-points, and warned that its gap or screening isn't converged. Each relaxed cell was searched for lower electronic states, with an open shell's net spin held. A strained one starts from the unstrained structure and magnetic order, so another form may come lower under strain. Dipoles come from the stress less the perfect supercell's, averaged over the defect's own symmetry. Charged formation energies have Kumagai and Oba's correction, with r²SCAN's static permittivity and its slope in the strain. Their dipoles take the band edge's own slope, in place of the program's estimated offset.", "known_error": "Against measurements, and as a share of their mean size, HSE06 missed the volumes of 12 dopants in Si, Ge, GaAs and diamond by 20% on average, the pressure shifts of 16 levels in Si, Ge, GaAs and InP by 19%, and the traceless dipoles of 6 defects in Si and diamond by 26%, with every clear sign right. Most of those levels' shifts are largely the band's own. No other host was checked, and so no oxide or nitride.", "definitions": "Strain and stress are positive in tension. The conventional cell's a lies along x and its b in the plane of x and y, and tensors are listed as xx, yy, zz, yz, xz and xy. The elastic dipole is minus the formation energy's slope in the strain, with the atoms' chemical potentials fixed. The relaxation volume is that energy's slope in the pressure, where 1 Å³ is 6.24 meV/GPa. It's the crystal's change of volume at a fixed number of sites. An atom's listed neighbours are only its nearest, and may leave out bonds that are over about a tenth longer. A charged defect's values depend on where its electrons go, and have the Fermi level tied to the valence band's top unless they name the conduction band. Where a strain splits either edge, dipoles and slopes take its mean, while the series takes the highest valence state and the lowest conduction one. Under biaxial strain the crystal is a film on the named plane with a free face, and under uniaxial stress a bar along the named direction with free sides, both by linear elasticity. Slopes are for the printed orientation under each equivalent plane or direction. The series takes at each sign the one that lowers the energy most, as if the defect could turn. Each charge is oriented and turned by itself, so the difference of two charges' printed slopes needn't be a level's.", "notes": ["At the charge +1: Another spin lay close in the search, so the spin is uncertain.", "At the charge 0: Another spin lay close in the search, so the spin is uncertain.", "By the search it can also take the charge -2, at which it wasn't strained.", "At a biaxial strain of +1% in HSE06, the charge 0 may have changed its form, as its energy is 15 meV lower than the stresses account for."], "host_crystal": {"space_group": "Fd-3m", "a_b_c_Å": {"HSE06": [5.439, 5.439, 5.439], "DD-r²SCAN": [5.438, 5.438, 5.438], "r²SCAN": [5.444, 5.444, 5.444]}, "volume_per_atom_Å3": {"HSE06": 20.11, "DD-r²SCAN": 20.1, "r²SCAN": 20.17}, "bulk_modulus_GPa": {"HSE06": 98, "DD-r²SCAN": 99, "r²SCAN": 97}, "elastic_constants_in_HSE06_GPa": {"C11": 169, "C12": 63, "C44": 81}, "band_gap_eV": {"HSE06": 1.14, "DD-r²SCAN": 1.13, "r²SCAN": 0.77}, "gap_under_pressure_meV_per_GPa": {"HSE06": -17.8, "DD-r²SCAN": -17.0, "r²SCAN": -17.7, "G₀W₀": -15.4}, "dipole_to_add_per_unit_charge_for_the_conduction_band_in_HSE06_eV": [-1.7, -1.7, -1.7, 0.0, 0.0, 0.0]}, "states": [{"charge": 1, "net_spin_μB": 3, "structure_in_HSE06": {"point_group_within_0.04_Å": "3m", "in_words": "One Au has 4 Si at 2.42 to 2.47 Å and 1 Li at 2.47 Å, and lies on a site of Si, which in the perfect crystal has 4 neighbours at a mean 2.35 Å. One Li lies between the sites, with 3 Si at 2.45 Å, 1 Au at 2.47 Å and 6 Si at 2.74 to 2.77 Å. The largest moments, in μB, are 0.54 on Au, 0.24 on Si, 0.24 on Si and 0.24 on Si.", "nearest_atoms_Å": ["Au 0.71 0.71 -0.71", "Li -0.71 -0.71 0.71", "Si 2.11 2.11 -2.11", "Si -2.13 0.70 2.13", "Si -2.13 -2.13 -0.70", "Si 0.70 -2.13 2.13", "Si -0.75 2.06 0.75", "Si -0.75 -0.75 -2.06", "Si 2.06 -0.75 0.75", "Si -3.45 -0.71 0.71", "Si -0.71 -0.71 3.45", "Si -0.71 -3.45 0.71"]}, "Bader_charges_and_volumes_in_HSE06": "Au -1.15 e and 28.5 Å³; Li +0.84 e and 3.0 Å³", "elastic_dipole_eV": {"HSE06": [6.0, 6.0, 6.0, -0.2, -0.2, 0.2], "DD-r²SCAN": [5.9, 5.9, 5.9, -0.2, -0.2, 0.2], "r²SCAN": [5.8, 5.8, 5.8, -0.2, -0.2, 0.2]}, "relaxation_volume_Å3": {"HSE06": 9.8, "DD-r²SCAN": 9.6, "r²SCAN": 9.6}, "relaxation_volume_with_the_Fermi_level_at_the_conduction_band_Å3": {"HSE06": 7.0, "DD-r²SCAN": 6.9, "r²SCAN": 6.8}, "slopes_of_the_formation_energy": {"meV_per_%_of_biaxial_strain": {"(0 0 1), (0 1 0), (1 0 0)": {"HSE06": -75, "DD-r²SCAN": -75, "r²SCAN": -74}}, "meV_per_%_of_strain_under_uniaxial_stress": {"[1 1 0], [1 0 -1], [0 1 -1]": {"HSE06": -37, "DD-r²SCAN": -37, "r²SCAN": -36}, "[1 -1 0], [0 1 1], [1 0 1]": {"HSE06": -33, "DD-r²SCAN": -33, "r²SCAN": -33}}}}, {"charge": 0, "net_spin_μB": 2, "structure_in_HSE06": {"point_group_within_0.04_Å": "3m", "in_words": "One Li lies between the sites, with 3 Si at 2.47 Å, 1 Au at 2.48 Å and 6 Si at 2.70 to 2.75 Å. One Au has 4 Si at 2.37 to 2.45 Å and 1 Li at 2.48 Å, and lies on a site of Si, which in the perfect crystal has 4 neighbours at a mean 2.35 Å. The largest moments, in μB, are 0.38 on Au, 0.21 on Si, 0.21 on Si and 0.20 on Si.", "nearest_atoms_Å": ["Li -0.72 -0.71 0.71", "Au 0.72 0.71 -0.71", "Si 2.07 2.09 -2.09", "Si -0.76 2.00 0.76", "Si -0.77 -0.76 -1.99", "Si 1.98 -0.77 0.77", "Si -2.15 0.69 2.15", "Si -2.15 -2.15 -0.69", "Si 0.68 -2.15 2.15", "Si -3.47 -0.72 0.72", "Si -0.73 -0.72 3.46", "Si -0.73 -3.46 0.73"]}, "Bader_charges_and_volumes_in_HSE06": "Li +0.84 e and 3.0 Å³; Au -1.25 e and 28.5 Å³", "elastic_dipole_eV": {"HSE06": [5.5, 5.5, 5.5, -2.7, -2.7, 2.7], "DD-r²SCAN": [5.5, 5.5, 5.5, -2.7, -2.7, 2.7], "r²SCAN": [5.4, 5.4, 5.4, -2.7, -2.7, 2.7]}, "relaxation_volume_Å3": {"HSE06": 8.9, "DD-r²SCAN": 8.8, "r²SCAN": 8.9}, "slopes_of_the_formation_energy": {"meV_per_%_of_biaxial_strain": {"(0 0 1), (0 1 0), (1 0 0)": {"HSE06": -69, "DD-r²SCAN": -69, "r²SCAN": -68}}, "meV_per_%_of_strain_under_uniaxial_stress": {"[1 1 0], [1 0 -1], [0 1 -1]": {"HSE06": -61, "DD-r²SCAN": -61, "r²SCAN": -60}, "[1 -1 0], [0 1 1], [1 0 1]": {"HSE06": -3, "DD-r²SCAN": -3, "r²SCAN": -3}}}}, {"charge": -1, "net_spin_μB": 1, "structure_in_HSE06": {"point_group_within_0.04_Å": "m", "in_words": "One Li lies between the sites, with 1 Au at 2.43 Å, 3 Si at 2.47 to 2.48 Å and 6 Si at 2.69 to 2.77 Å. One Au has 4 Si at 2.35 to 2.44 Å and 1 Li at 2.43 Å, and lies on a site of Si, which in the perfect crystal has 4 neighbours at a mean 2.35 Å. The largest moments, in μB, are 0.20 on Au and 0.20 on Si.", "nearest_atoms_Å": ["Li 0.71 0.69 -0.71", "Au -0.71 -0.69 0.71", "Si -2.01 -2.15 2.02", "Si 0.83 0.66 1.98", "Si -1.98 0.66 -0.83", "Si 0.74 -2.03 -0.73", "Si 2.18 2.09 0.69", "Si -0.69 2.10 -2.18", "Si 2.15 -0.74 -2.14", "Si 0.75 3.39 -0.75", "Si 0.74 0.68 -3.48", "Si 3.48 0.68 -0.74"]}, "Bader_charges_and_volumes_in_HSE06": "Li +0.84 e and 3.0 Å³; Au -1.33 e and 28.3 Å³", "elastic_dipole_eV": {"HSE06": [5.6, 4.7, 5.6, -3.2, 1.8, 3.2], "DD-r²SCAN": [5.5, 4.8, 5.5, -3.2, 1.9, 3.2], "r²SCAN": [5.5, 4.6, 5.5, -3.1, 1.8, 3.1]}, "relaxation_volume_Å3": {"HSE06": 8.6, "DD-r²SCAN": 8.6, "r²SCAN": 8.6}, "relaxation_volume_with_the_Fermi_level_at_the_conduction_band_Å3": {"HSE06": 11.5, "DD-r²SCAN": 11.3, "r²SCAN": 11.5}, "slopes_of_the_formation_energy": {"meV_per_%_of_biaxial_strain": {"(0 0 1), (1 0 0)": {"HSE06": -61, "DD-r²SCAN": -63, "r²SCAN": -61}, "(0 1 0)": {"HSE06": -77, "DD-r²SCAN": -75, "r²SCAN": -76}}, "meV_per_%_of_strain_under_uniaxial_stress": {"[1 1 0], [0 1 -1]": {"HSE06": -62, "DD-r²SCAN": -63, "r²SCAN": -62}, "[1 -1 0], [0 1 1]": {"HSE06": 5, "DD-r²SCAN": 4, "r²SCAN": 4}, "[1 0 -1]": {"HSE06": -16, "DD-r²SCAN": -15, "r²SCAN": -16}, "[1 0 1]": {"HSE06": -56, "DD-r²SCAN": -56, "r²SCAN": -55}}}}], "levels": [{"transition": "(+1/0)", "above_the_valence_band_eV": {"HSE06": 0.26, "DD-r²SCAN": 0.26, "r²SCAN": 0.11}, "growth_of_its_distance_from_the_valence_band_meV_per_GPa": {"HSE06": -6, "DD-r²SCAN": -5, "r²SCAN": -5}, "growth_of_its_distance_from_the_conduction_band_meV_per_GPa": {"HSE06": -12, "DD-r²SCAN": -12, "r²SCAN": -13}}, {"transition": "(0/-1)", "above_the_valence_band_eV": {"HSE06": 0.74, "DD-r²SCAN": 0.74, "r²SCAN": 0.56}, "growth_of_its_distance_from_the_valence_band_meV_per_GPa": {"HSE06": -2, "DD-r²SCAN": -2, "r²SCAN": -2}, "growth_of_its_distance_from_the_conduction_band_meV_per_GPa": {"HSE06": -16, "DD-r²SCAN": -15, "r²SCAN": -16}}], "agreement_of_the_methods": "Each of the defect's volumes and slopes has 3 methods. Of the 18 that aren't close to zero, they agree on every sign, and their range is a median 2% of the largest size. They agree on the order of the charges' volumes.", "series_in_HSE06": {"hydrostatic_pressure": {"volume_change_%": [-1.5, 0.0, 1.5], "pressure_GPa": [1.52, 0.0, -1.42], "band_gap_eV": [1.109, 1.136, 1.162], "charge_+1": {"change_in_formation_energy_meV": [91, 0, -89], "the_same_at_the_conduction_band_meV": [64, 0, -63], "mean_distance_from_Au_to_its_4_nearest_Si_Å": [2.442, 2.454, 2.467], "mean_distance_from_Li_to_its_6_nearest_Si_Å": [2.582, 2.595, 2.609]}, "charge_0": {"change_in_formation_energy_meV": [82, 0, -81], "mean_distance_from_Li_to_its_9_nearest_Si_Å": [2.628, 2.641, 2.655], "mean_distance_from_Au_to_its_4_nearest_Si_Å": [2.418, 2.429, 2.44]}, "charge_-1": {"change_in_formation_energy_meV": [79, 0, -79], "mean_distance_from_Li_to_its_1_nearest_Au_Å": [2.429, 2.433, 2.436], "mean_distance_from_Au_to_its_4_nearest_Si_Å": [2.392, 2.402, 2.412]}, "(+1/0)_above_the_valence_band_eV": [0.254, 0.263, 0.271], "(0/-1)_above_the_valence_band_eV": [0.737, 0.74, 0.742]}, "biaxial_strain_on_(0 0 1)_unless_another_is_named": {"strain_%": [-2.0, -1.0, 0.0, 1.0, 2.0], "stress_GPa": [-3.92, -1.9, 0.0, 1.8, 3.49], "volume_change_per_unit_strain": 1.26, "band_gap_eV": [0.89, 1.015, 1.136, 0.965, 0.799], "rise_of_the_valence_top_beyond_its_mean_slope_meV": [97, 46, 0, 86, 169], "what_spin–orbit_coupling_would_add_to_that_rise_meV": [0, 0, 0, -14, -16], "charge_+1": {"change_in_formation_energy_meV": [231, 117, 0, 6, 3], "the_same_at_the_conduction_band_meV": [-15, -4, 0, -165, -334], "mean_distance_from_Au_to_its_4_nearest_Si_Å": [2.434, 2.444, 2.454, 2.465, 2.475], "mean_distance_from_Li_to_its_6_nearest_Si_Å": [2.573, 2.584, 2.595, 2.607, 2.619]}, "charge_0": {"change_in_formation_energy_meV": [19, 26, 0, -102, -209], "mean_distance_from_Li_to_its_9_nearest_Si_Å": [2.622, 2.632, 2.641, 2.656, 2.668], "mean_distance_from_Au_to_its_4_nearest_Si_Å": [2.408, 2.418, 2.429, 2.438, 2.448]}, "charge_-1": {"plane": ["(0 0 1)", "(0 0 1)", null, "(0 1 0)", "(0 1 0)"], "change_in_formation_energy_meV": [-36, -11, 0, -196, -411], "mean_distance_from_Li_to_its_1_nearest_Au_Å": [2.425, 2.43, 2.433, 2.436, 2.439], "mean_distance_from_Au_to_its_4_nearest_Si_Å": [2.385, 2.393, 2.402, 2.409, 2.417]}, "(+1/0)_above_the_valence_band_eV": [0.051, 0.171, 0.263, 0.154, 0.05], "(0/-1)_above_the_valence_band_eV": [0.685, 0.703, 0.74, 0.646, 0.539]}, "uniaxial_stress_along_[1 1 0]_unless_another_is_named": {"strain_%": [-1.0, 0.0, 1.0], "stress_GPa": [-1.76, 0.0, 1.7], "volume_change_per_unit_strain": 0.59, "band_gap_eV": [1.027, 1.136, 1.048], "rise_of_the_valence_top_beyond_its_mean_slope_meV": [74, 0, 40], "what_spin–orbit_coupling_would_add_to_that_rise_meV": [-13, 0, -5], "charge_+1": {"direction": ["[1 -1 0]", null, "[1 1 0]"], "change_in_formation_energy_meV": [105, 0, 0], "the_same_at_the_conduction_band_meV": [-4, 0, -88], "mean_distance_from_Au_to_its_4_nearest_Si_Å": [2.45, 2.454, 2.46], "mean_distance_from_Li_to_its_6_nearest_Si_Å": [2.592, 2.595, 2.603]}, "charge_0": {"direction": ["[1 -1 0]", null, "[1 1 0]"], "change_in_formation_energy_meV": [0, 0, -88], "mean_distance_from_Li_to_its_9_nearest_Si_Å": [2.636, 2.641, 2.649], "mean_distance_from_Au_to_its_4_nearest_Si_Å": [2.425, 2.429, 2.434]}, "charge_-1": {"direction": ["[1 -1 0]", null, "[1 1 0]"], "change_in_formation_energy_meV": [-105, 0, -103], "mean_distance_from_Li_to_its_1_nearest_Au_Å": [2.435, 2.433, 2.435], "mean_distance_from_Au_to_its_4_nearest_Si_Å": [2.398, 2.402, 2.407]}, "(+1/0)_above_the_valence_band_eV": [0.157, 0.263, 0.174], "(0/-1)_above_the_valence_band_eV": [0.636, 0.74, 0.725]}}, "run_times": ["r²SCAN relaxation and search for lower states of the perfect supercell, in the DFT code (256 atoms): 158 s on 16 vCPUs (AMD EPYC).", "r²SCAN relaxation, in the DFT code, 4 runs (257 atoms): 319 to 607 s each on 8 vCPUs (AMD EPYC 9755).", "HSE06 relaxation and search for lower states of the perfect supercell, in the DFT code (256 atoms): 30 s on one H200.", "HSE06 relaxation, in the DFT code, 4 runs (257 atoms): 15 to 23 s each on one H100.", "HSE06 relaxation and search for lower states, in the DFT code, 5 runs (257 atoms): 54 to 82 s each on one H100.", "HSE06 relaxations and searches for lower states under strain of the perfect supercell, in the DFT code, 3 runs (256 atoms): 59 to 105 s each on one H100.", "HSE06 relaxations and searches for lower states under strain of the perfect supercell, in the DFT code, 2 runs (256 atoms): 61 to 65 s each on one H200.", "HSE06 relaxations and searches for lower states under strain, in the DFT code, 3 runs (257 atoms): 263 to 364 s each on one H100.", "DD-r²SCAN relaxation and search for lower states of the perfect supercell, in the DFT code (256 atoms): 47 s on one H200.", "DD-r²SCAN relaxation and search for lower states, in the DFT code, 3 runs (257 atoms): 66 to 81 s each on one H100.", "r²SCAN relaxation and search for lower states, in the DFT code, 3 runs (257 atoms): 526 to 864 s each on 16 vCPUs (AMD EPYC 9755)."]}